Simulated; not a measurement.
{"subject": "Diffusion of the Si interstitial along the coincidence interface of C54 TiSi2(001) with Ta-terminated WC-type TaN(0001)", "series": ["Interstitials diffusing along the coincidence interface of C54 TiSi2(001) with Ta-terminated WC-type TaN(0001), in which the moving element changes", "Diffusion of the Si interstitial along interfaces of TiSi2 (C54), in which the liner or cap changes"], "method": "Plane-wave PAW r²SCAN, at a cutoff of 510 eV, with no spin–orbit coupling, zero-point energy, tunnelling or entropy. The periodic cell has 259 sites and one defect, 12.6 Å from its images. Its size is fixed, as are the atoms at its second interface, 13.0 Å away through the TiSi2 and 11.2 Å on the other side. The perfect crystal's cell has 96 sites, and meshes that are about as dense. A learned potential proposed the defect's forms and the hops between them, some of several atoms at once, from 4.5 Å into the TiSi2, where heights are negative, to 1.0 Å beyond the interface. An optimiser of ours then relaxed on r²SCAN's forces the forms that might be lowest, and the forms and saddles of the lowest routes, aiming at 0.03 eV/Å, on 4 k-points and with a Gaussian smearing of 0.25 eV. Those runs had no spin. Hops in which atoms pass from site to site in a ring round the cell, or that take an antisite about half its width from the rest of the defect, were left out. Each relaxed hop was traced from end to end, in steps that move no atom by more than about 1 Å, so a short one may have no points but its ends and its top. No frequencies were calculated. Each energy is a single point on 19 k-points, with a search for lower electronic states, extrapolated from a smearing of 0.15 eV. There the program solves a few k-points and interpolates to the rest, and the search's trials take a coarser mesh. The other methods are such single points on r²SCAN's deciding structures, on 19 k-points, scaled to their own volume of TiSi2: PBEsol (480 eV, lengths × 0.996) and RPBE (480 eV, lengths × 1.0114). Lengths, charges and moments are r²SCAN's. A route is a chain of hops that carries the defect on without end, at least partly along the named direction, and its migration barrier is its highest point over that defect's lowest form. Forms with Si on the other element's site, beside an extra atom of that, were sought too, and a barrier counts from one if it's lowest. Hops to them weren't sought systematically, though any that turned up count, and that atom wasn't followed away. The clean interface has the crystal's composition, and a strongly bound defect may mean that a real one doesn't. Each migration barrier counts from the lowest state in its own cell, so where the interface binds the mover it can have a higher one than the crystal and still carry more.", "known_errors": "In random cases without a gap, a second search, twice as hard and on another potential, changed the easiest direction's value by 0.03 eV on average (2% of the mean value), and by over 0.1 eV in 4 of 32, and the other direction's by 0.02 eV on average (1% of the mean value), and by over 0.1 eV in 3 of 32. In tests, mostly of metals' grain boundaries, a new search in a cell of about twice the area changed the easiest direction's value by 0.15 eV on average (8% of the mean value), and by over 0.1 eV in 7 of 12, and the other direction's by 0.13 eV on average (6% of the mean value), and by over 0.1 eV in 3 of 11. One ordered boundary or interface at 0 K isn't a real one, which is more disordered and has many routes.", "lab_check": "This sort missed its lab check, of activation energies along wires' interfaces. Differences between liners or caps were off by 0.39 eV, or 128% of their measured size. Real liners and caps are often amorphous, and ours are crystals.", "clean_interface": {"method": "r²SCAN", "surface_cells_of_wire_and_partner": [7, 19], "angle_between_their_shortest_lattice_vectors_deg": 4.2, "wire_strain_percent": 0, "partner_principal_strains_percent": [-1.2, -1.8], "wire_thickness_A": 13.0, "partner_thickness_A": 11.1, "wire_atoms_in_a_full_layer": 21, "wire_atoms_added_at_the_interface": 0, "wires_outer_layers": [{"atoms": 21, "spacing_from_the_partners_first_layer_A": 2.35}], "pairs_across_the_interface": {"Si-N": {"shortest_A": 3.7}, "Si-Ta": {"shortest_A": 2.55, "within_3.37_A": {"pairs_per_nm2": 26.2, "mean_A": 2.8}}, "Ti-N": {"shortest_A": 3.95}, "Ti-Ta": {"shortest_A": 2.62, "within_3.96_A": {"pairs_per_nm2": 21.8, "mean_A": 3.23}}}, "work_of_separation_J_m2": 4.22, "work_of_parting_one_layer_within_the_wire_J_m2": 2.88, "found_by": "learned potentials' searches over translations and the number of the wire's formula units, with the lowest forms relaxed in r²SCAN. The orientation and termination were chosen, and the interface was kept sharp."}, "doubts": ["Some of these results are doubtful; see the notes after them."], "in_the_perfect_crystal": [{"defect": "the Si interstitial", "searched": {"PET-MAD": {"starts": 142, "forms": 4, "paths": 186}, "r²SCAN": {"forms": 3, "paths": 1, "further_tops_looked_at": 4}}, "forms": [{"form": "A", "atoms_between_sites": ["Si", "Si"], "Si_atom_farthest_off_a_site": {"neighbours_A": {"Si": [2.24, 2.25, 2.26, 2.4], "Ti": [2.47, 2.6, 2.63, 2.72]}, "next_atom_beyond_those_A": 3.02, "Voronoi_volume_A3": 12.3, "from_the_nearest_Si_site_A": 1.22, "Bader_charge_e": -0.81}, "host_atoms_well_off_their_sites": 2, "over_the_lowest_form_eV": {"r²SCAN": 0.0}}, {"form": "B", "atoms_between_sites": ["Si", "Si", "Si"], "Si_atom_farthest_off_a_site": {"neighbours_A": {"Si": [2.25, 2.25, 2.27, 2.28], "Ti": [2.56, 2.56, 2.75, 2.77, 2.78]}, "next_atom_beyond_those_A": 3.68, "Voronoi_volume_A3": 12.1, "from_the_nearest_Si_site_A": 1.55, "Bader_charge_e": -0.79}, "host_atoms_well_off_their_sites": 3, "over_the_lowest_form_eV": {"r²SCAN": 0.06}}, {"form": "C", "atoms_between_sites": ["Si"], "Si_atom_farthest_off_a_site": {"neighbours_A": {"Si": [2.19, 2.19, 2.25, 2.25], "Ti": [2.56, 2.58, 2.63, 2.63]}, "next_atom_beyond_those_A": 3.06, "Voronoi_volume_A3": 11.4, "from_the_nearest_Si_site_A": 1.69}, "host_atoms_well_off_their_sites": 1, "over_the_lowest_form_eV": {"r²SCAN": 0.15}}], "main_hops": [{"hop": 1, "between_forms": ["A", "A"], "atoms_that_move_A": [["Si", 1.11], ["Si", 1.11]], "Si_at_the_top": {"neighbours_A": {"Si": [2.25, 2.28, 2.34, 2.57], "Ti": [2.45, 2.55, 2.62, 2.68]}, "next_atom_beyond_those_A": 3.08, "Voronoi_volume_A3": 12.8, "Bader_charge_e": -0.73}, "top_over_its_two_ends_eV": {"r²SCAN": [0.06, 0.06]}, "top_over_the_lowest_form_eV": {"r²SCAN": 0.06}}], "lowest_route_in_any_direction": {"hops_in_a_repeat": 2, "repeat_A": 4.78, "highest_hop": 1, "migration_barrier_eV": {"r²SCAN": 0.06, "PBEsol": 0.1, "RPBE": 0.08}}}], "at_the_interface": [{"defect": "the Si interstitial", "searched": {"PET-MAD": {"starts": 396, "forms": 86, "paths": 1197}, "r²SCAN": {"forms": 15, "paths": 5, "further_tops_looked_at": 16}}, "forms": [{"form": "A", "atoms_between_sites": ["Si", "Si", "Si", "Ti"], "Si_atom_farthest_off_a_site": {"height_A": -1.67, "neighbours_A": {"Si": [2.34, 2.4, 2.55, 2.74, 2.81, 2.82], "Ti": [2.48, 2.58], "Ta": [2.81]}, "next_atom_beyond_those_A": 3.29, "Voronoi_volume_A3": 14.1, "from_the_nearest_Si_site_A": 2.15, "Bader_charge_e": -0.55, "moment_muB": 0.0}, "host_atoms_well_off_their_sites": 4, "over_the_lowest_form_eV": {"r²SCAN": 0.0}}, {"form": "B", "atoms_between_sites": ["Si", "Si", "Si", "Si", "Si", "Si", "Ti", "Ti"], "Si_atom_farthest_off_a_site": {"height_A": -1.71, "neighbours_A": {"Si": [2.35, 2.39, 2.53, 2.7, 2.82, 2.94], "Ti": [2.48, 2.59], "Ta": [2.82]}, "next_atom_beyond_those_A": 3.22, "Voronoi_volume_A3": 14.2, "from_the_nearest_Si_site_A": 2.15, "Bader_charge_e": -0.56, "moment_muB": 0.0}, "host_atoms_well_off_their_sites": 5, "over_the_lowest_form_eV": {"r²SCAN": 0.11}}, {"form": "C", "atoms_between_sites": ["Si", "Si", "Si", "Ti"], "Si_atom_farthest_off_a_site": {"height_A": -0.85, "neighbours_A": {"Si": [2.42, 2.43, 2.58], "Ti": [2.48], "Ta": [2.61, 2.69, 2.7]}, "next_atom_beyond_those_A": 3.0, "Voronoi_volume_A3": 14.5, "from_the_nearest_Si_site_A": 1.59, "Bader_charge_e": -0.59, "moment_muB": 0.0}, "host_atoms_well_off_their_sites": 4, "over_the_lowest_form_eV": {"r²SCAN": 0.55}}, {"form": "D", "atoms_between_sites": ["Si", "Si", "Si", "Si", "Ti"], "Si_atom_farthest_off_a_site": {"height_A": -0.83, "neighbours_A": {"Si": [2.48, 2.51, 2.55, 2.84], "Ti": [2.51], "Ta": [2.59, 2.64, 2.76]}, "next_atom_beyond_those_A": 3.17, "Voronoi_volume_A3": 14.6, "from_the_nearest_Si_site_A": 1.72, "Bader_charge_e": -0.54, "moment_muB": -0.0}, "host_atoms_well_off_their_sites": 3, "over_the_lowest_form_eV": {"r²SCAN": 0.55}}, {"form": "E", "antisites": ["Si on Ti"], "atoms_between_sites": ["Si", "Si", "Ti"], "Si_atom_farthest_off_a_site": {"height_A": -1.13, "neighbours_A": {"Si": [2.42, 2.42, 2.47, 3.01], "Ti": [2.48, 2.87], "Ta": [2.61, 2.81]}, "next_atom_beyond_those_A": 3.14, "Voronoi_volume_A3": 15.1, "from_the_nearest_Si_site_A": 2.11, "Bader_charge_e": -0.66, "moment_muB": 0.0}, "host_atoms_well_off_their_sites": 4, "over_the_lowest_form_eV": {"r²SCAN": 0.65}}, {"form": "F", "atoms_between_sites": ["Si", "Si", "Si", "Si", "Si", "Ti", "Ti"], "Si_atom_farthest_off_a_site": {"height_A": -0.87, "neighbours_A": {"Si": [2.44, 2.51, 2.56, 2.7], "Ti": [2.49], "Ta": [2.6, 2.62, 2.86]}, "next_atom_beyond_those_A": 3.18, "Voronoi_volume_A3": 14.5, "from_the_nearest_Si_site_A": 1.7, "Bader_charge_e": -0.54, "moment_muB": -0.0}, "host_atoms_well_off_their_sites": 3, "over_the_lowest_form_eV": {"r²SCAN": 0.68}}, {"form": "G", "atoms_between_sites": ["Si", "Si", "Si", "Si", "Ti", "Ti"], "Si_atom_farthest_off_a_site": {"height_A": -0.84, "neighbours_A": {"Si": [2.34, 2.35], "Ti": [2.48, 2.59, 2.62], "Ta": [2.54, 2.54]}, "next_atom_beyond_those_A": 3.16, "Voronoi_volume_A3": 13.9, "from_the_nearest_Si_site_A": 1.35, "Bader_charge_e": -0.99, "moment_muB": -0.0}, "host_atoms_well_off_their_sites": 5, "over_the_lowest_form_eV": {"r²SCAN": 0.7}}, {"form": "H", "atoms_between_sites": ["Si", "Si", "Si", "Ti"], "Si_atom_farthest_off_a_site": {"height_A": -0.9, "neighbours_A": {"Si": [2.39, 2.4, 2.58], "Ti": [2.48, 2.96], "Ta": [2.61, 2.73, 2.78]}, "next_atom_beyond_those_A": 3.04, "Voronoi_volume_A3": 14.5, "from_the_nearest_Si_site_A": 1.44, "Bader_charge_e": -0.54, "moment_muB": 0.0}, "host_atoms_well_off_their_sites": 3, "over_the_lowest_form_eV": {"r²SCAN": 0.79}}], "main_hops": [], "lowest_route_along_[110]": "None was finished.", "lowest_route_along_the_normal_to_[110]": "None was finished."}], "no_result": "These searches give no migration barrier along the interface.", "notes_on_the_results": {"doubts": ["For the Si interstitial, at the interface: in r²SCAN, the cell without the defect is magnetic, which may be an artefact."]}, "run_times": ["search for forms and paths on the learned potential PET-MAD, 2 runs (260 atoms): 2,580 to 15,104 s each on 16 vCPUs (AMD EPYC, Intel Xeon).", "r²SCAN relaxations of forms, paths and saddles in the DFT code, 45 runs (260 atoms): 434 to 13,062 s each on 16 vCPUs (AMD EPYC, AMD EPYC 9755, Intel Xeon, Intel Xeon 6975P-C, Intel Xeon Platinum 8375C, Intel Xeon Platinum 8488C).", "search for forms and paths on the learned potential PET-MAD, 13 runs (97 to 260 atoms): 2 to 5,791 s each on 8 vCPUs (AMD EPYC, Intel Xeon).", "r²SCAN single point, with a search for lower electronic states, in the DFT code, 8 runs (260 atoms): 162 to 203 s each on one H100.", "PBEsol stresses of the perfect crystal, for its lattice, in the DFT code (6 atoms): 76 s on 16 vCPUs (AMD EPYC).", "PBEsol single point, with a search for lower electronic states, in the DFT code (260 atoms): 66 s on one H100.", "RPBE stresses of the perfect crystal, for its lattice, in the DFT code (6 atoms): 59 s on 16 vCPUs (AMD EPYC).", "RPBE single point, with a search for lower electronic states, in the DFT code (260 atoms): 74 s on one H100.", "r²SCAN single point, with a search for lower electronic states, in the DFT code (259 atoms): 185 s on one H200.", "PBEsol single point, with a search for lower electronic states, in the DFT code (259 atoms): 52 s on one H200.", "RPBE single point, with a search for lower electronic states, in the DFT code (259 atoms): 74 s on one H200.", "r²SCAN relaxations of forms, paths and saddles in the DFT code, 4 runs (97 atoms): 366 to 2,495 s each on 8 vCPUs (AMD EPYC).", "r²SCAN single point, with a search for lower electronic states, in the DFT code, 5 runs (96 to 97 atoms): 461 to 540 s each on 8 vCPUs (AMD EPYC, Intel Xeon).", "PBEsol single point, with a search for lower electronic states, in the DFT code, 3 runs (96 to 97 atoms): 219 to 241 s each on 8 vCPUs (AMD EPYC).", "RPBE single point, with a search for lower electronic states, in the DFT code, 3 runs (96 to 97 atoms): 198 to 206 s each on 8 vCPUs (AMD EPYC)."]}